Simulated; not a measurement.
{"formula": "Y2ZnPtO6", "space_group": "P2_1/c", "property": "elastic stiffness", "method": {"name": "r²SCAN, from the stresses under strains of about 1% with the atoms relaxed, at 0 K", "program": "dft", "known_error": "In our tests of r²SCAN on semiconductors and insulators without moments, the bulk modulus was typically 6% from the measured one (167 crystals), and the shear modulus 4%, mostly too high (57)."}, "notes": ["The constants are the independent ones, in Voigt's notation, with x along a and y in the plane of a and b.", "The first three moduli are a polycrystal's, as Hill's means of Reuss's and Voigt's bounds, and they give the sound speeds and the Debye temperature. The hydrostatic bulk modulus is a single crystal's, in the limit of zero pressure. The minimum conductivity is Cahill's estimate of what vibrations alone would carry in the same solid fully disordered, at high temperature, and isn't the crystal's.", "An elastically stable crystal can still have unstable vibrations.", "The values leave out spin–orbit coupling.", "The remaining notes are on the crystal's structure and ground state.", "The gap of an oxide of Zn, Cd, In or tetravalent Sn in r²SCAN is often half the real one."], "structure": {"cell": {"a": 5.311, "b": 5.719, "c": 9.277, "beta": 124.66}, "sites": [["Y", "4e", 0.273, 0.0772, 0.7495], ["Zn", "2a", 0, 0, 0], ["Pt", "2d", 0.5, 0, 0.5], ["O", "4e", 0.1281, 0.0485, 0.2529], ["O", "4e", 0.2481, 0.6895, 0.0599], ["O", "4e", 0.3823, 0.1968, 0.0618]], "relaxed_in": "r²SCAN", "starting_structure": "a guess, made by putting other elements into another crystal's structure, and relaxing or resizing it with learned potentials"}, "values": {"bulk_modulus_GPa": 186, "shear_modulus_GPa": 63.7, "young_modulus_GPa": 171, "poisson_ratio": 0.35, "elastically_stable": true, "elastic_constants_GPa": {"C11": 255, "C12": 156, "C13": 129, "C22": 308, "C23": 164, "C33": 238, "C44": 86.1, "C55": 53.7, "C66": 71.1, "C15": -5.9, "C25": -5.9, "C35": 14.7, "C46": -3.4}, "density_g_per_cm3": 7.66, "hydrostatic_bulk_modulus_GPa": 183, "bulk_modulus_bounds_GPa": [183, 189], "shear_modulus_bounds_GPa": [61.6, 65.7], "universal_anisotropy_index": 0.36, "bulk_over_shear_modulus": 2.92, "young_moduli_along_x_y_z_GPa": [160, 168, 133], "linear_compressibilities_along_x_y_z_per_TPa": [2.16, 0.83, 2.49], "longitudinal_sound_speed_km_per_s": 5.94, "transverse_sound_speed_km_per_s": 2.88, "mean_sound_speed_km_per_s": 3.24, "debye_temperature_K": 426, "minimum_lattice_thermal_conductivity_W_per_m_K": 1.3}, "ground_state": {"method": "r²SCAN", "program": "dft", "energy_above_hull_meV_per_atom": 43, "magnetic_order": "none"}, "run_times": {"this_property": ["r²SCAN relaxation in a fixed cell for the elastic constants, 9 runs (20 atoms, 90 k-points): from 13 s (3 steps) to 26 s (5 steps) on 16 vCPUs (AMD EPYC), summing to 2.7 min."]}}